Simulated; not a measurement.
{"property": "nucleation of a metal on a surface: a small cluster, flat against heaped", "metal": "Sn", "atoms": 3, "substrate": "bare TiN(111), ending in Ti", "series": ["Sn clusters on bare TiN(111), ending in Ti, by the number of atoms", "Clusters of 3 atoms on bare TiN(111), ending in Ti, by the metal", "Clusters of 3 Sn atoms, by the substrate"], "slab": "The slab was cut from the bulk crystal, with 7 atomic layers, of which 4 are Ti. The lowest 3 are held at the bulk's places. A held layer of O covers its back. Its cell has 96 atoms. This slab's lowest state is magnetic in r²SCAN+rVV10, and more weakly so in RPBE, which wasn't checked against a measurement.", "method": "Plane-wave PAW DFT, with a dipole correction, a 3×3 k-mesh and 0.15 eV of Gaussian smearing, from which the energies are extrapolated to none. PBEsol (cutoff 510 eV) chose the structures. r²SCAN+rVV10 (570 eV) and RPBE (510 eV) relaxed those again wherever they give a value, with no wider search. All are on r²SCAN+rVV10's lattice. In the DFT code each final energy had a search for lower electronic states with collinear spins, which doesn't try every magnetic order. There is no spin–orbit, zero-point or thermal term, and no vibrations were calculated. The free atom is in each method's lowest state, which needn't be the real atom's.", "search": "The learned potentials PET-MAD-S v1.6.0 and PET-OMat-S v1.0.0 (with D3) and a third one relaxed 370 random, grown and altered starts, and any that split or came within 4.3 Å of its periodic image was dropped. PBEsol at 450 eV on a 2×2 k-mesh shifted off Γ began to relax 14 of their low structures, and went on with 7, of which 2 had the full settings. A potential also chose some of the relaxations' steps, but every structure here ends on DFT's own forces (at most 0.06 eV/Å, or 0.08 in the other relaxed methods).", "definitions": "A cluster is heaped if an atom sits on top of others, or stands over 1.2 Å above one and clearly further from the slab, so an upright one counts. Any other is called flat, and can be tilted, puckered or even three-dimensional. Either may be a saddle. One under which a bond of the slab has parted counts apart, as reacted. Reactions, alloying and defects weren't searched for. But for their difference, the energies are of the lower of flat and heaped, and a positive binding is a gain.", "known_errors": "This method missed our own marks against measurements. In r²SCAN+rVV10, dimers' binding on metals had a median error of 47% (0.09 eV; always guessing the measured median gives 34%), too strong in 6 of 14, with the right sign in 10 of 11 changes over 0.1 eV. Lone atoms' binding, nearly all on metals, had a median error of 26% (0.53 eV; always guessing the measured median gives 15%), too strong in 21 of 26, with the right sign in 48 of 62 changes over 0.1 eV. Whether the flat cluster of six is the lower gave the observed wetting in 50 of 59 pairs, and wrongly said 'wets' in 9 and 'does not wet' in 0, while guessing that metals alone are wetted gets 50. No nitride, silica or passivated face was among these. A search of twice the effort from another seed, on 25 random pairs of this sort, ended over 0.1 eV lower for 8 of 129 structures and as much higher for 1 (by at most 1.2 eV, or 11% of that one's binding against free atoms). It found 6 forms that the first hadn't, and missed 3. With a denser mesh (and a metal one layer thicker) or a wider sheet, the binding per atom of 12 clusters of four against free atoms moved by at most 0.09 eV (2%). Heaped less flat moved by at most 0.11 eV (10% of its mean size), but for one case whose new search missed the lowest heap, by 2.0 eV.", "doubts": ["Some of these results are doubtful; see the notes after them."], "note": "Its heaped form is an upright chain, and not a compact mound.", "energies_eV": {"binding per atom, against lone adatoms": {"PBEsol": 0.21, "r²SCAN+rVV10": 0.15, "RPBE": 0.11}, "binding of the last atom, against a lone adatom": {"PBEsol": 0.27, "r²SCAN+rVV10": 0.14, "RPBE": 0.07}, "binding per atom, against free atoms": {"PBEsol": 4.83, "r²SCAN+rVV10": 4.68, "RPBE": 3.94}}, "agreement_on_the_sign": {"binding per atom, against lone adatoms": "all 3 methods agree"}, "structures_in_PBEsol": {"surface_cell_ang": [[10.35, 0.0], [-5.17, 8.96]], "flat": {"shape": "planar", "raised_atoms": 0, "distances_between_neighbours_ang": [3.1, 3.1, 3.11], "each_atom's_nearest_in_the_slab_ang": ["Ti 2.83, Ti 2.91, Ti 2.92", "Ti 2.83, Ti 2.91, Ti 2.91", "Ti 2.83, Ti 2.91, Ti 2.91"], "heights_over_the_clean_slab's_highest_atom_but_H_ang": [2.3, 2.3, 2.3], "largest_move_of_a_slab_atom_but_H_ang": 0.03, "bader_charge_e": -1.64, "atoms'_Hirshfeld_moments_muB": [0.0, 0.0, 0.0], "moment_of_the_cell_muB": 2.7, "work_function_eV": 4.8, "binding_within_the_cluster_lifted_off_and_frozen_eV": 5.73, "binding_of_that_frozen_cluster_to_the_slab_eV": 8.76, "distance_to_its_periodic_image_ang": 7.8, "atoms_from_its_middle_ang": ["Sn -1.79 0.00 0.00", "Sn 0.90 -1.55 0.00", "Sn 0.90 1.55 0.00"], "nearest_slab_atoms_ang": ["Ti -3.44 -0.01 -2.30", "Ti 1.72 2.98 -2.30", "Ti 1.72 -2.99 -2.30", "Ti 1.72 -0.01 -2.32", "Ti -0.86 1.48 -2.32", "Ti -0.86 -1.50 -2.32"]}, "heaped": {"shape": "a line", "raised_atoms": 2, "distances_between_neighbours_ang": [2.62, 2.67], "each_atom's_nearest_in_the_slab_ang": ["Ti 7.61", "Ti 5.08", "Ti 2.78, Ti 2.79, Ti 2.82"], "heights_over_the_clean_slab's_highest_atom_but_H_ang": [7.43, 4.81, 2.16], "largest_move_of_a_slab_atom_but_H_ang": 0.03, "bader_charge_e": -0.71, "atoms'_Hirshfeld_moments_muB": [-0.6, -0.2, 0.0], "moment_of_the_cell_muB": 4.4, "work_function_eV": 4.32, "binding_within_the_cluster_lifted_off_and_frozen_eV": 5.66, "binding_of_that_frozen_cluster_to_the_slab_eV": 3.32, "distance_to_its_periodic_image_ang": 10.3, "atoms_from_its_middle_ang": ["Sn 0.15 0.02 2.63", "Sn 0.02 0.08 0.01", "Sn -0.17 -0.10 -2.64"], "nearest_slab_atoms_ang": ["Ti -1.88 -0.06 -4.83", "Ti 0.73 -1.57 -4.83", "Ti 0.73 1.45 -4.82"]}}, "lone_adatom": {"binding_against_the_free_atom_eV": {"PBEsol": 4.62, "r²SCAN+rVV10": 4.53, "RPBE": 3.84}, "in_PBEsol": {"each_atom's_nearest_in_the_slab_ang": ["Ti 2.81, Ti 2.81, Ti 2.82"], "heights_over_the_clean_slab's_highest_atom_but_H_ang": [2.22], "largest_move_of_a_slab_atom_but_H_ang": 0.04, "bader_charge_e": -0.7, "atoms'_Hirshfeld_moments_muB": [0.0], "moment_of_the_cell_muB": 5.1, "work_function_eV": 4.73}}, "free_atom's_unpaired_electrons": {"PBEsol": 2.0, "r²SCAN+rVV10": 2.0, "RPBE": 2.0}, "clean_slab_in_PBEsol": {"work_function_eV": 4.6}, "other_runs": "Those of the lone adatom, the clean slab and the other references are in this pair's record of two atoms, and each smaller cluster's in its own.", "notes_on_the_results": {"doubts": ["With 3 Sn, a heaped structure that was about 3.9 eV lower on the rough settings didn't keep that form as it was relaxed further. So the heaped one that is left lies high, and the energies that would rest on it are left out.", "The program questioned the state or energy of the lone adatom in RPBE (unconfirmed_state), the flat cluster of 2 in PBEsol (unconfirmed_state), the flat cluster of 2 in r²SCAN+rVV10 (unconfirmed_state), the flat cluster of 2 in RPBE (unconfirmed_state), the flat cluster in r²SCAN+rVV10 (unconfirmed_state), the heaped cluster in PBEsol (unconfirmed_state), the heaped cluster in RPBE (unconfirmed_state) and the free atom in PBEsol (fractionally_occupied_shell).", "The clean slab is magnetic in PBEsol, r²SCAN+rVV10 and RPBE, which may be an artefact, and the energies there include whatever of that magnetism the metal quenches."]}, "run_times": ["relaxations with a learned potential, and not DFT, 3 runs (99 atoms): 1 to 17 s each on one shared H100.", "search for a cluster's structures on the learned potential PET-MAD-S v1.6.0 (99 atoms): 322 s on 8 vCPUs (AMD EPYC).", "search for a cluster's structures on the learned potential PET-OMat-S v1.0.0 (99 atoms): 361 s on 8 vCPUs (AMD EPYC).", "PBEsol points of a first look at a cluster, in the DFT code, 4 runs (99 atoms): 127 to 490 s each on 16 vCPUs (AMD EPYC, AMD EPYC 9755, AMD EPYC 9R45).", "PBEsol points of a first look at a cluster (first steps chosen on PET-MAD-S v1.6.0, corrected to them), in the DFT code, 3 runs (99 atoms): 147 to 230 s each on 16 vCPUs (AMD EPYC, Intel Xeon).", "PBEsol points of a first look at a cluster (first steps chosen on PET-OMat-S v1.0.0, corrected to them), in the DFT code, 7 runs (99 atoms): 92 to 415 s each on 16 vCPUs (AMD EPYC, AMD EPYC 9755, Intel Xeon).", "PBEsol points that relax a cluster (first steps chosen on PET-OMat-S v1.0.0, corrected to them), in the DFT code, 3 runs (99 atoms): 147 to 406 s each on 16 vCPUs (AMD EPYC).", "PBEsol points that relax a cluster (first steps chosen on PET-MAD-S v1.6.0, corrected to them), in the DFT code, 2 runs (99 atoms): 428 to 475 s each on 16 vCPUs (Intel Xeon, Intel Xeon 6975P-C).", "PBEsol points that relax a cluster, with the search for lower states (first steps chosen on PET-OMat-S v1.0.0, corrected to them), in the DFT code (99 atoms): 858 s on 32 vCPUs (AMD EPYC 9755).", "PBEsol points that relax a cluster, in the DFT code (99 atoms): 220 s on 16 vCPUs (Intel Xeon).", "PBEsol points that relax a cluster, with the search for lower states, in the DFT code (99 atoms): 1,392 s on 32 vCPUs (Intel Xeon).", "r²SCAN+rVV10 points that relax a cluster, with the search for lower states (first steps chosen on PET-OMat-S v1.0.0, corrected to them), in the DFT code (99 atoms): 1,462 s on 32 vCPUs (Intel Xeon).", "RPBE points that relax a cluster, with the search for lower states (first steps chosen on PET-OMat-S v1.0.0, corrected to them), in the DFT code (99 atoms): 1,254 s on 32 vCPUs (AMD EPYC 9755).", "PBEsol single points of a cluster lifted off its slab, with the search for lower states, in the DFT code, 2 runs (3 atoms): 37 to 65 s each on 8 vCPUs (AMD EPYC 9755).", "r²SCAN+rVV10 points that relax a cluster, with the search for lower states, in the DFT code (99 atoms): 1,232 s on 32 vCPUs (AMD EPYC 9755).", "RPBE points that relax a cluster, with the search for lower states, in the DFT code (99 atoms): 1,559 s on 32 vCPUs (Intel Xeon)."]}